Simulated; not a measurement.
{"series": "Sc in silicides, on a non-metal's site", "what_changes": "the host", "about": "These values are gathered from the members' own records, and the series may have further members that aren't given here. A pair of members is compared in the methods that have both. The methods disagree on it if two put it in opposite orders, each by more than any stated margin, and it's otherwise too close to tell if one is within that margin. Signs are counted likewise. A percentage is null where the mean size is within the margin. Agreement between methods doesn't show that they're right.", "quantities": [{"quantity": "the solution energy from the guest's element, with the replaced atom going to its own pure element, in eV", "methods_and_checks": [{"for": ["C49 TiSi₂ (Si site)", "TiSi (Si site)", "TiSi₂ (Si site)", "CoSi₂ (Si site)", "NiSi (Si site)", "NiSi₂ (Si site)", "Ni₂Si (Si site)", "Ni₃Si (Si site)", "ZrSi₂ (Si site)", "NbSi₂ (Si site)", "MoSi₂ (Si site)", "Mo₃Si (Si site)", "CsCl-type RuSi (Si site)", "RhSi (Si site)", "Pd₂Si (Si site)", "TaSi₂ (Si site)", "WSi₂ (Si site)"], "about": "Calculated in the DFT code at 0 K, at r²SCAN's structures, which began from a learned potential's search. The other methods are single points. These solution energies haven't been checked against measurements."}, {"for": ["VSi₂ (Si site)", "CoSi (Si site)"], "about": "The other methods are single points. These solution energies haven't been checked against measurements."}], "members": [{"member": "C49 TiSi₂ (Si site)", "r²SCAN": 0.63, "PBEsol": 0.82, "RPBE": 0.66, "optB86b-vdW": 0.57}, {"member": "TiSi (Si site)", "r²SCAN": 3.55, "PBEsol": 3.52, "RPBE": 3.33, "optB86b-vdW": 3.31}, {"member": "TiSi₂ (Si site)", "r²SCAN": 1.11, "PBEsol": 1.38, "RPBE": 1.14, "optB86b-vdW": 1.03}, {"member": "VSi₂ (Si site)"}, {"member": "CoSi (Si site)"}, {"member": "CoSi₂ (Si site)", "r²SCAN": 0.67, "PBEsol": 0.71, "RPBE": 0.49, "optB86b-vdW": 0.35}, {"member": "NiSi (Si site)", "r²SCAN": 0.09, "PBEsol": 0.36, "RPBE": 0.14, "optB86b-vdW": 0.05}, {"member": "NiSi₂ (Si site)", "r²SCAN": -0.68, "PBEsol": -0.45, "RPBE": -0.57, "optB86b-vdW": -0.74}, {"member": "Ni₂Si (Si site)", "r²SCAN": 0.65, "PBEsol": 0.8, "RPBE": 0.58, "optB86b-vdW": 0.44}, {"member": "Ni₃Si (Si site)", "r²SCAN": 0.67, "PBEsol": 0.83, "RPBE": 0.54, "optB86b-vdW": 0.41}, {"member": "ZrSi₂ (Si site)", "r²SCAN": 0.7, "PBEsol": 0.89, "RPBE": 0.81, "optB86b-vdW": 0.71}, {"member": "NbSi₂ (Si site)", "r²SCAN": 1.25, "PBEsol": 1.49, "RPBE": 1.32, "optB86b-vdW": 1.16}, {"member": "MoSi₂ (Si site)", "note": "Its own record lists a doubt.", "r²SCAN": 1.09, "PBEsol": 1.32, "RPBE": 1.15, "optB86b-vdW": 0.94}, {"member": "Mo₃Si (Si site)", "r²SCAN": 2.22, "PBEsol": 2.33, "RPBE": 2.14, "optB86b-vdW": 1.98}, {"member": "CsCl-type RuSi (Si site)", "r²SCAN": -1.14, "PBEsol": -0.7, "RPBE": -0.74, "optB86b-vdW": -1.02}, {"member": "RhSi (Si site)", "r²SCAN": 0.86, "PBEsol": 1.1, "RPBE": 0.88, "optB86b-vdW": 0.75}, {"member": "Pd₂Si (Si site)", "r²SCAN": -0.35, "PBEsol": 0.07, "RPBE": -0.28, "optB86b-vdW": -0.28}, {"member": "TaSi₂ (Si site)", "r²SCAN": 1.32, "PBEsol": 1.5, "RPBE": 1.32, "optB86b-vdW": 1.16}, {"member": "WSi₂ (Si site)", "note": "Its own record lists a doubt.", "r²SCAN": 1.23, "PBEsol": 1.41, "RPBE": 1.24, "optB86b-vdW": 1.02}]}]}